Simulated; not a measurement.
{"reaction": "WOF4 + SiH4 → WH(SiH3O)F4", "what": "Addition in the gas: the Si–H bond of SiH4 adds across W=O, with H going to W.", "about": "One reaction of two uncharged molecules in the gas. The first is a precursor for atomic layer or chemical vapour deposition, a fragment of one or the product of its earlier exchanges, and the other a co-reactant, etchant, by-product or radical that it may meet. Such reactions run where doses overlap, and are only analogues of those on a surface. The reaction was listed by rule, so the same pair may react faster in another way, and its molecules may never have been made. Each is taken as a monomer, though some, such as BH3 and many of Al's, dimerise. Formulas show which atoms are joined, and no multiple bonds.", "method": {"program": "PySCF 2.15.1, in Gaussian basis sets with density fitting. Elements beyond Kr have scalar-relativistic core potentials, and lighter ones no relativity.", "search": "The learned potential OrbMol-v2 searched each molecule's shapes, conformers and spins. It sought the path from random guesses with the bonds half made, and by drawing the free molecules together, and followed each saddle down on both sides. Isomers of one complex are taken to interconvert freely.", "structures": "The lowest few forms of each molecule and the lowest path's saddles were relaxed in ωB97X-D3(BJ), in def2-TZVP with def2-SVP on C and H. So were that path's intermediates, and the reactants' complex and the deepest one where the potential binds them by over 34 kJ/mol, in one whole spin. That functional also gave the harmonic vibrations (by finite differences), the dipoles, the Mayer bond orders and the Hirshfeld charges, whose free atoms are spherical, spin-restricted Hartree–Fock ones.", "energies": "Single points on those structures in def2-TZVPD, with no counterpoise correction. ωB97M-V is the main method, and each molecule has the spin that is lowest in it. Open shells are unrestricted, and so is a singlet saddle, pair's complex or molecule with a partly filled d shell, where ωB97X-D3(BJ) finds that lower. Those states were tested for stability only in that functional, from which the others start. The d⁰ molecules of Cr, Ru and Os were tested too, unless a doubt says otherwise, but are taken as open shells only where all four functionals prefer that by 8 kJ/mol or more, since exact exchange favours it. Other singlet molecules are restricted and untested. r²SCAN has no exact exchange, and usually puts barriers too low. Spin–orbit coupling is left out, but for the levels of free O, OH and halogen atoms, which are from separate first-order PBE0 runs in our DFT code.", "CCSD(T)": "On restricted Hartree–Fock orbitals with a frozen core, in def2-TZVPP, plus MP2's change on going to def2-QZVPP. It isn't extrapolated to a complete basis. Transition metals' outer s and p shells, and the d shells of Ga to Br and In to I, are correlated in these valence bases with no counterpoise correction, which overbinds their saddles and complexes (by up to 26 kJ/mol, or 39%, in a few tests in MP2).", "thermal_terms": "Ideal gases at 1 bar, of rigid rotors with unscaled harmonic vibrations, each in one conformer. The entropy of modes under about 100 cm⁻¹ is damped by Grimme's formula. All the methods share these terms.", "rates": "Transition-state theory from the free reactants over each saddle, with Eckart's tunnelling. That is in series with their meeting, as hard spheres 5 Å across, and with the products' parting, by detailed balance with such a meeting (or for a single product, with its falling apart at kT/h). They're forward rates, in the limit of high pressure, with any complex in a steady state. An error of 10 kJ/mol changes one eightfold at 300 °C. The shared entropies' error can be tenfold too, and isn't in the spread."}, "known_errors": ["Against measurements on small molecules, ωB97M-V missed three of our five marks. Its reaction enthalpies are off by 7 kJ/mol on average (8%) in 27 cases with no transition metal, which passed, and by 20 (24%) in 14 with one, which missed. Its 16 rates of abstraction are off threefold on average, which passed. Its 12 other rates are off twentyfold, and their changes between like cases by 106%, which missed. The worst are its only two of transition metals: Ti(NMe2)4 with NH3 is ten million times too slow, for no known reason, and Fe(CO)4 with H2, which changes spin, 20,000 times too fast. Its 20 activation energies are off by 7 kJ/mol (42%), which missed. In that order CCSD(T), which lacks that Ti case, is off by 6%, 16%, elevenfold, eightfold and 21%. Four more cases have no calculated rate. Nearly all the rates are of silanes and germanes, and none is of Mo, W, Ru, Rh or Ir, nor of an exchange between centres, a silylation, an addition to an oxo or a transfer of O.", "In 47 random cases with a rate, most of them small, a separate search from other random starts gave one over ten times higher in 1 (2%), by 300,000 times, and over ten times lower in 2.", "DFT refines only the potential's lowest saddle for a stage, unless that fails. "], "molecules": {"WOF4": {"spin": "singlet", "charges_e": ["W +1.01"], "dipole_D": 0.39, "symmetry_number": 4}, "SiH4": {"spin": "singlet", "reacting_bonds": ["Si–H 1.48 Å, order 0.96"], "charges_e": ["Si +0.29"], "dipole_D": 0.0, "symmetry_number": 12}, "WH(SiH3O)F4": {"spin": "singlet", "reacting_bonds": ["W–H 1.72 Å, order 0.95", "Si–O 1.68 Å, order 0.91"], "charges_e": ["W +0.88", "Si +0.45"], "dipole_D": 4.38, "symmetry_number": 1}}, "the_parted_bond_in_the_product": "Si–H 3.56 Å, order 0.00", "reaction_enthalpy_at_298_K_kJ_mol": {"ωB97M-V": 9.4, "PW6B95-D3(BJ)": 12.0, "PBE0-D3(BJ)": 14.3, "r²SCAN-D4": 12.9, "CCSD(T)": 26.9, "range": "17.5 kJ/mol, 116% of their mean size", "signs": "agree"}, "of_which_zero_point_kJ_mol": 7.3, "reaction_entropy_at_298_K_J_mol_K": -110.1, "ωB97M-V_reaction_free_energy_at_1_bar_kJ_mol": {"100 °C": 51.5, "200 °C": 64.0, "300 °C": 76.6, "400 °C": 89.1}, "paths": [{"whole_spin": "singlet", "tries": 192, "path": "The lowest found. A lower one may exist.", "stages": [{"saddle_between": "the reactants' complex and the product, by descents in DFT", "imaginary_mode_cm-1": "349i", "enthalpy_over_the_free_reactants_at_298_K_kJ_mol": {"ωB97M-V": 106.3, "PW6B95-D3(BJ)": 100.9, "PBE0-D3(BJ)": 100.3, "r²SCAN-D4": 97.3, "CCSD(T)": 114.2, "range": "16.9 kJ/mol, 16% of their mean size", "signs": "agree"}, "of_which_zero_point_kJ_mol": 7.8, "entropy_at_298_K_J_mol_K": -135.7, "parting": ["Si–H 1.75 Å, order 0.42"], "forming": ["W–H 1.83 Å, order 0.52", "Si–O 1.93 Å, order 0.55"], "other_bonds_between_the_two": ["W–Si 2.88 Å, order 0.25"], "charge_on_the_first_reactants_atoms_e": -0.08, "structure_Å": "W 0.00 0.00 0.00; F 1.77 -0.39 -0.33; F -0.46 0.58 -1.72; F -0.57 -1.67 -0.56; F 0.37 1.78 0.35; O -0.35 -0.35 1.69; Si -2.17 0.24 1.87; H -3.28 1.13 1.40; H -1.77 0.87 3.15; H -1.76 0.47 0.18; H -2.71 -1.13 1.92"}]}], "rates": {"°C": [100, 200, 300, 400], "log10_rate_constant_cm3_per_molecule_and_s": {"ωB97M-V": [-28.4, -25.1, -22.9, -21.4], "PW6B95-D3(BJ)": [-27.6, -24.5, -22.4, -20.9], "PBE0-D3(BJ)": [-27.5, -24.4, -22.4, -20.9], "r²SCAN-D4": [-27.1, -24.1, -22.1, -20.7], "CCSD(T)": [-29.5, -26.0, -23.6, -22.0], "range": [2.4, 1.9, 1.5, 1.3]}, "ωB97M-V_log10_chance_per_collision": [-19.0, -15.8, -13.6, -12.1], "ωB97M-V_limited_at_300_°C_by": "a saddle", "ωB97M-V_tunnelling_factor_at_the_highest_saddle": [1.1, 1.1, 1.0, 1.0]}, "doubts": ["A single product has to lose its energy in collisions, so at a reactor's low pressure the rate can be far lower, or the product may fall apart in another way."], "run_times": ["search over shapes, conformers and spins, with the learned potential OrbMol-v2, 3 runs (5 to 11 atoms): 13 to 52 s each on 4 vCPUs (AMD EPYC, Intel Xeon).", "ωB97X-D3(BJ) relaxations and vibrations, and single points in four functionals, in PySCF, 2 runs (6 to 11 atoms): 185 to 1,611 s each on 8 vCPUs (AMD EPYC).", "ωB97X-D3(BJ) relaxations and vibrations, and single points in four functionals, in PySCF (5 atoms): 24 s on 4 vCPUs (AMD EPYC).", "search for a reaction's path, with the learned potential OrbMol-v2, 2 runs (11 atoms): 206 to 505 s each on 16 vCPUs (AMD EPYC).", "ωB97X-D3(BJ) saddle search and vibrations, and single points in four functionals, in PySCF (11 atoms): 1,957 s on 8 vCPUs (AMD EPYC).", "CCSD(T) in a triple-zeta basis, and MP2 in that and a quadruple-zeta one, in PySCF, 2 runs (11 atoms): 1,920 to 2,182 s each on 16 vCPUs (AMD EPYC).", "CCSD(T) in a triple-zeta basis, and MP2 in that and a quadruple-zeta one, in PySCF (6 atoms): 486 s on 8 vCPUs (AMD EPYC).", "CCSD(T) in a triple-zeta basis, and MP2 in that and a quadruple-zeta one, in PySCF (5 atoms): 38 s on 4 vCPUs (AMD EPYC)."]}